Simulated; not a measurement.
{"material": "Pbca HfO₂(010) on P2₁/m HfSe₃(001)", "family": "junctions of semiconductors and insulators", "design": {"substrate": "HfSe3", "film": "HfO2 Pbca", "fit": 1}, "method": "One abrupt interface between two stoichiometric slabs in vacuum, at 0 K, with the film strained to the substrate. Indices are on the axes of each space group's standard setting. Each crystal was relaxed beforehand in r²SCAN+rVV10 in VASP. The learned potential PET-MAD ranked its faces and endings, and with D3 chose the arrangement, and but for magnetic metals and some other magnets set the film's thinning and inner displacements and each slab's far face, which DFT holds as they are. r²SCAN+rVV10 in our DFT code (PAW, 480 eV, dipole correction) relaxed up to 6 Å on each side of the interface, and the same atoms of each slab alone, for up to three pairs of endings. The values are those of the pair with the highest work of separation less the cost of its two cuts, which is the potential's less what the bare slabs gain in DFT. Band edges are those of the unstrained bulk crystals in HSE06, plus any spin–orbit shift from r²SCAN in VASP, lined up by the atoms' potentials in each slab's middle, and followed to the interface along any field there.", "check_against_measurements": {"summary": "The valence offsets were compared with published measurements on 103 pairs, whatever face was measured, and the conduction offsets on 40, many of them derived from measured gaps. They were 0.91 and 0.93 eV off (root mean square). Half of the valence offsets were within 0.38 eV, but 19 missed by over 1 eV, and the worst by 3.9 eV. Sorted afterwards, those with a face that is said to be made neutral by a partly filled plane, or with a warning of a field, did no better than predicting no change, and those with a gap of over 6 eV were about 1.2 eV off. The work and the dipole are unchecked. About a fifth of the library was added after this comparison: most of its magnets, ordered alloys and semimetals, every crystal of over 24 atoms, and those with Pr, Nd or a noble gas.", "properties": {"valence offset": {"bar": "missed, with a mean error in a change of 0.92 eV, against a bar of 0.35 and 1.76 for predicting no change", "least_change_taken_as_resolved": "0.95 eV"}, "conduction offset": {"bar": "missed, with a mean error in a change of 0.70 eV, against a bar of 0.35 and 1.42 for predicting no change", "least_change_taken_as_resolved": "0.95 eV"}}}, "warnings": ["Nothing tests how far the two crystals would react in time, or whether this interface could be grown. Other faces, endings or oxygen contents can give very different values."], "substrate": {"formula": "HfSe3", "space_group": "P2_1/m", "lattice_lengths_A": [5.377, 3.723, 9.495], "face": "(001)", "cells_in_the_ending": 1, "outer_planes_before_relaxing": "Se₂, Hf at 1.6 Å, Se at 2.6 Å", "on_the_relaxed_bare_face": "each element's outermost atom lies at a depth of 0.0 Å for Se and 1.6 Å for Hf", "hse06_gap_eV": 0.83, "r2scan_rvv10_gap_without_spin_orbit_coupling_eV": 0.45, "spin_orbit_coupling_included": true, "bare_ionisation_energy_eV": 5.63, "bare_electron_affinity_eV": 4.8}, "film": {"formula": "HfO2", "space_group": "Pbca", "lattice_lengths_A": [5.037, 9.968, 5.214], "face": "(010)", "cells_in_the_ending": 1, "outer_planes_before_relaxing": "O₂, Hf₂ at 0.9 Å, O₂ at 1.8 Å, O₂ at 2.3 Å", "on_the_relaxed_bare_face": "each element's outermost atom lies at a depth of 0.0 Å for O and 1.0 Å for Hf", "note": "The lattice lengths are the unstrained crystal's, and the bare levels the strained film's.", "hse06_gap_eV": 6.01, "r2scan_rvv10_gap_without_spin_orbit_coupling_eV": 4.88, "spin_orbit_coupling_included": true, "bare_ionisation_energy_eV": 8.85, "bare_electron_affinity_eV": 2.84}, "fit": "3 cells of HfO₂(010) on 4 of HfSe₃(001), with [10-1] along [010], in 80.1 Å² and 240 atoms; the film is strained by +3.4% and −1.7% in the plane and −0.4% along its normal", "values": {"valence_offset_eV": -2.35, "conduction_offset_eV": 2.83, "work_of_separation_J_per_m2": 0.39, "shortest_distance_across_A": 2.91, "interface_dipole_eV": 0.87, "alignment": "straddling (type I), with the lower conduction edge in HfSe₃ and the higher valence edge in HfSe₃"}, "standard_errors": {}, "definitions": {"valence_offset_eV": "The film's valence edge less the substrate's.", "conduction_offset_eV": "The film's conduction edge less the substrate's.", "work_of_separation_J_per_m2": "The energy to part the interface into two relaxed slabs, with the film still strained.", "shortest_distance_across_A": "The shortest distance between an atom of the substrate and one of the film.", "interface_dipole_eV": "How far joining raises the film's levels against the substrate's, from where a common vacuum level puts them."}, "search": ["the learned potential PET-MAD, with D3's dispersion, relaxed 32 placings, and has a work of separation of 0.44 J/m² for this one", "HfSe₃ ends, before relaxing and in one cell of its face, in Se₂, Hf at 1.6 Å, Se at 2.6 Å", "HfO₂ ends, before relaxing and in one cell of its face, in O₂, Hf₂ at 0.9 Å, O₂ at 1.8 Å, O₂ at 2.3 Å"], "other_endings": [], "bonding": "shortest distance across 2.91 Å (O–Se, the film's atom first); contacts within 1.17 times their covalent radii and 0.7 Å of both atoms' shortest: Hf–Se 2.5 per nm² at 3.40–3.42 Å", "structure": {"cell_A": [[-7.446, 0.0, 0.0], [-3.723, -10.753, 0.0], [0.0, 0.0, 60.48]], "symbols": "Se Se Hf Se Se Hf Se Se Se Se Hf Se Se Hf Se Se Se Se Hf Se Se Hf Se Se Se Se Hf Se Se Hf Se Se Se Se Hf Se Se Hf Se Se Se Se Hf Se Se Hf Se Se Se Se Hf Se Se Hf Se Se Se Se Hf Se Se Hf Se Se Se Se Hf Se Se Hf Se Se Se Se Hf Se Se Hf Se Se Se Se Hf Se Se Hf Se Se Se Se Hf Se Se Hf Se Se O O Hf Hf O O O O Hf Hf O O O O Hf Hf O O O O Hf Hf O O O O Hf Hf O O O O Hf Hf O O O O Hf Hf O O O O Hf Hf O O O O Hf Hf O O O O Hf Hf O O O O Hf Hf O O O O Hf Hf O O O O Hf Hf O O O O Hf Hf O O O O Hf Hf O O O O Hf Hf O O O O Hf Hf O O O O Hf Hf O O O O Hf Hf O O O O Hf Hf O O O O Hf Hf O O O O Hf Hf O O O O Hf Hf O O O O Hf Hf O O", "substrate_atoms": 96, "positions_from_the_learned_potential_A": [[-6.51, -0.21, 6.94], [-6.52, -3.23, 6.96], [-4.66, -4.42, 8.56], [-4.65, -1.73, 9.55], [-6.52, -4.42, 10.53], [-6.52, -1.73, 11.52], [-4.65, -2.92, 13.12], [-4.65, -0.56, 13.15], [-6.52, -4.36, 16.36], [-6.52, -2.0, 16.39], [-4.65, -3.19, 17.99], [-4.65, -0.5, 18.97], [-6.52, -3.19, 19.96], [-6.52, -0.5, 20.94], [-4.65, -1.69, 22.53], [-4.65, -4.71, 22.57], [-6.52, -3.13, 25.78], [-6.52, -0.77, 25.81], [-4.65, -1.96, 27.41], [-4.67, -4.63, 28.37], [-6.5, -1.96, 29.38], [-6.54, -4.64, 30.35], [-4.68, -0.44, 31.93], [-4.61, -3.63, 32.15], [-2.79, -0.21, 6.94], [-2.8, -3.23, 6.96], [-8.38, -4.42, 8.56], [-0.93, -1.73, 9.55], [-2.79, -4.42, 10.53], [-2.79, -1.73, 11.52], [-8.38, -2.92, 13.12], [-0.93, -0.56, 13.15], [-2.79, -4.36, 16.36], [-2.79, -2.0, 16.39], [-8.38, -3.19, 17.99], [-0.93, -0.5, 18.97], [-2.79, -3.19, 19.96], [-2.79, -0.5, 20.94], [-0.93, -1.69, 22.53], [-8.38, -4.71, 22.57], [-2.79, -3.13, 25.78], [-2.79, -0.77, 25.81], [-0.93, -1.96, 27.41], [-8.38, -4.67, 28.37], [-2.8, -1.96, 29.37], [-2.82, -4.67, 30.33], [-0.88, -0.46, 32.05], [-8.42, -3.37, 31.71], [-6.51, -5.59, 6.94], [-6.52, -8.61, 6.96], [-4.66, -9.79, 8.56], [-4.65, -7.1, 9.55], [-6.52, -9.8, 10.53], [-6.52, -7.11, 11.52], [-4.65, -8.3, 13.12], [-4.65, -5.94, 13.15], [-6.52, -9.74, 16.36], [-6.52, -7.38, 16.39], [-4.65, -8.57, 17.99], [-4.65, -5.88, 18.97], [-6.52, -8.57, 19.96], [-6.52, -5.88, 20.94], [-4.65, -7.07, 22.53], [-4.65, -10.08, 22.57], [-6.52, -8.51, 25.78], [-6.52, -6.14, 25.81], [-4.65, -7.34, 27.41], [-4.64, -10.02, 28.41], [-6.52, -7.34, 29.38], [-6.48, -10.04, 30.39], [-4.71, -5.94, 31.71], [-4.64, -8.84, 32.13], [-2.79, -5.59, 6.94], [-10.24, -8.61, 6.96], [-8.38, -9.79, 8.56], [-8.38, -7.1, 9.55], [-10.24, -9.8, 10.53], [-2.79, -7.11, 11.52], [-8.38, -8.3, 13.12], [-8.38, -5.94, 13.15], [-10.24, -9.74, 16.36], [-2.79, -7.38, 16.39], [-8.38, -8.57, 17.99], [-8.38, -5.88, 18.97], [-10.24, -8.57, 19.96], [-2.79, -5.88, 20.94], [-8.38, -7.07, 22.53], [-8.38, -10.08, 22.57], [-10.24, -8.51, 25.78], [-2.79, -6.14, 25.81], [-8.38, -7.34, 27.41], [-8.36, -10.03, 28.41], [-2.78, -7.35, 29.38], [-10.24, -10.01, 30.39], [-8.43, -5.67, 32.21], [-8.32, -8.84, 31.9], [-7.87, -7.35, 53.48], [-5.44, -8.56, 53.54], [-6.19, -7.08, 52.48], [-5.67, -10.2, 52.46], [-4.03, -6.73, 51.68], [-9.75, -8.66, 51.69], [-6.02, -8.56, 51.05], [-7.87, -6.74, 51.05], [-3.96, -8.39, 50.23], [-4.29, -5.14, 50.23], [-9.71, -7.71, 49.29], [-5.03, -6.79, 49.27], [-6.93, -8.58, 48.49], [-4.14, -9.46, 48.47], [-6.14, -6.88, 47.54], [-5.87, -10.21, 47.54], [-5.94, -4.95, 46.63], [-4.16, -6.83, 46.63], [-4.17, -10.4, 46.17], [-5.95, -8.51, 46.16], [-3.97, -8.47, 45.25], [-4.24, -5.13, 45.25], [-3.19, -6.77, 44.31], [-5.97, -5.87, 44.32], [-7.83, -7.67, 43.51], [-5.05, -8.57, 43.53], [-6.1, -6.93, 42.58], [-5.83, -10.26, 42.58], [-4.09, -6.72, 41.67], [-9.75, -8.61, 41.66], [-6.02, -8.62, 41.2], [-7.8, -6.74, 41.21], [-4.01, -8.42, 40.29], [-4.28, -5.08, 40.29], [-9.72, -7.67, 39.36], [-5.06, -6.78, 39.34], [-6.89, -8.58, 38.56], [-4.13, -9.5, 38.55], [-6.15, -6.91, 37.6], [-5.82, -10.18, 37.61], [-6.03, -4.94, 36.76], [-4.16, -6.75, 36.76], [-4.17, -10.47, 36.16], [-5.87, -8.51, 36.19], [-3.82, -8.42, 35.33], [-4.3, -5.27, 35.35], [-3.44, -6.76, 34.33], [-5.98, -5.66, 34.38], [-4.14, -3.77, 53.48], [-9.16, -4.97, 53.54], [-2.47, -3.49, 52.48], [-9.4, -6.61, 52.46], [-7.75, -3.15, 51.68], [-6.03, -5.08, 51.69], [-2.3, -4.97, 51.05], [-4.14, -3.15, 51.05], [-7.68, -4.81, 50.23], [-0.57, -1.55, 50.23], [-5.98, -4.12, 49.29], [-1.31, -3.21, 49.27], [-3.2, -4.99, 48.49], [-7.86, -5.88, 48.47], [-2.41, -3.29, 47.54], [-9.59, -6.62, 47.54], [-2.22, -1.36, 46.63], [-7.88, -3.25, 46.63], [-7.89, -6.82, 46.17], [-2.22, -4.93, 46.16], [-7.69, -4.88, 45.25], [-7.96, -1.55, 45.25], [-6.92, -3.19, 44.31], [-2.25, -2.29, 44.32], [-4.11, -4.08, 43.51], [-8.78, -4.98, 43.53], [-2.38, -3.34, 42.58], [-9.56, -6.67, 42.58], [-7.81, -3.14, 41.67], [-6.03, -5.02, 41.66], [-2.3, -5.04, 41.2], [-4.08, -3.15, 41.21], [-7.73, -4.83, 40.29], [-0.55, -1.5, 40.29], [-6.0, -4.09, 39.35], [-1.33, -3.2, 39.34], [-3.17, -5.0, 38.56], [-7.85, -5.91, 38.55], [-2.43, -3.34, 37.6], [-9.55, -6.6, 37.61], [-2.3, -1.36, 36.77], [-7.89, -3.17, 36.75], [-7.89, -6.88, 36.15], [-2.15, -4.94, 36.17], [-7.54, -4.84, 35.32], [-0.61, -1.69, 35.32], [-7.19, -3.16, 34.32], [-2.3, -2.08, 34.37], [-0.42, -0.18, 53.48], [-5.44, -1.39, 53.54], [-9.91, -10.66, 52.48], [-5.67, -3.03, 52.46], [-7.75, -10.32, 51.68], [-2.3, -1.49, 51.69], [-6.02, -1.39, 51.05], [-4.14, -10.32, 51.05], [-3.96, -1.23, 50.23], [-8.02, -8.72, 50.23], [-2.26, -0.54, 49.29], [-8.76, -10.38, 49.27], [-6.93, -1.41, 48.49], [-4.14, -2.29, 48.47], [-9.86, -10.46, 47.54], [-5.87, -3.04, 47.54], [-9.66, -8.53, 46.63], [-7.88, -10.41, 46.63], [-4.17, -3.23, 46.17], [-5.95, -1.35, 46.16], [-3.97, -1.3, 45.25], [-7.96, -8.72, 45.25], [-6.92, -10.36, 44.31], [-9.7, -9.46, 44.32], [-0.39, -0.5, 43.51], [-5.05, -1.4, 43.53], [-9.82, -10.51, 42.58], [-5.83, -3.09, 42.58], [-7.81, -10.31, 41.67], [-2.31, -1.44, 41.66], [-6.02, -1.45, 41.2], [-4.08, -10.32, 41.21], [-4.01, -1.25, 40.29], [-8.0, -8.67, 40.29], [-2.28, -0.51, 39.36], [-8.79, -10.37, 39.35], [-6.9, -1.42, 38.56], [-4.13, -2.33, 38.54], [-9.89, -10.51, 37.6], [-5.83, -3.02, 37.6], [-9.75, -8.52, 36.78], [-7.9, -10.35, 36.8], [-4.17, -3.3, 36.17], [-5.88, -1.35, 36.16], [-3.82, -1.24, 35.37], [-8.02, -8.86, 35.39], [-7.1, -10.32, 34.42], [-9.7, -9.28, 34.43]], "relaxed_positions_A": [[-6.51, -0.21, 6.94], [-6.52, -3.23, 6.96], [-4.66, -4.42, 8.56], [-4.65, -1.73, 9.55], [-6.52, -4.42, 10.53], [-6.52, -1.73, 11.52], [-4.65, -2.92, 13.12], [-4.65, -0.56, 13.15], [-6.52, -4.36, 16.36], [-6.52, -2.0, 16.39], [-4.65, -3.19, 17.99], [-4.65, -0.5, 18.97], [-6.52, -3.19, 19.96], [-6.52, -0.5, 20.94], [-4.65, -1.69, 22.53], [-4.65, -4.71, 22.57], [-6.52, -3.13, 25.78], [-6.52, -0.77, 25.81], [-4.65, -1.96, 27.41], [-4.67, -4.63, 28.36], [-6.5, -1.95, 29.37], [-6.53, -4.64, 30.33], [-4.69, -0.44, 31.94], [-4.63, -3.59, 32.11], [-2.79, -0.21, 6.94], [-2.8, -3.23, 6.96], [-8.38, -4.42, 8.56], [-0.93, -1.73, 9.55], [-2.79, -4.42, 10.53], [-2.79, -1.73, 11.52], [-8.38, -2.92, 13.12], [-0.93, -0.56, 13.15], [-2.79, -4.36, 16.36], [-2.79, -2.0, 16.39], [-8.38, -3.19, 17.99], [-0.93, -0.5, 18.97], [-2.79, -3.19, 19.96], [-2.79, -0.5, 20.94], [-0.93, -1.69, 22.53], [-8.38, -4.71, 22.57], [-2.79, -3.13, 25.78], [-2.79, -0.77, 25.81], [-0.93, -1.96, 27.41], [-8.39, -4.67, 28.36], [-2.81, -1.96, 29.37], [-2.81, -4.66, 30.32], [-0.9, -0.46, 32.03], [-8.4, -3.38, 31.73], [-6.51, -5.59, 6.94], [-6.52, -8.61, 6.96], [-4.66, -9.79, 8.56], [-4.65, -7.1, 9.55], [-6.52, -9.8, 10.53], [-6.52, -7.11, 11.52], [-4.65, -8.3, 13.12], [-4.65, -5.94, 13.15], [-6.52, -9.74, 16.36], [-6.52, -7.38, 16.39], [-4.65, -8.57, 17.99], [-4.65, -5.88, 18.97], [-6.52, -8.57, 19.96], [-6.52, -5.88, 20.94], [-4.65, -7.07, 22.53], [-4.65, -10.08, 22.57], [-6.52, -8.51, 25.78], [-6.52, -6.14, 25.81], [-4.65, -7.34, 27.41], [-4.65, -10.02, 28.41], [-6.53, -7.35, 29.37], [-6.51, -10.05, 30.38], [-4.7, -5.92, 31.73], [-4.64, -8.84, 32.08], [-2.79, -5.59, 6.94], [-10.24, -8.61, 6.96], [-8.38, -9.79, 8.56], [-8.38, -7.1, 9.55], [-10.24, -9.8, 10.53], [-2.79, -7.11, 11.52], [-8.38, -8.3, 13.12], [-8.38, -5.94, 13.15], [-10.24, -9.74, 16.36], [-2.79, -7.38, 16.39], [-8.38, -8.57, 17.99], [-8.38, -5.88, 18.97], [-10.24, -8.57, 19.96], [-2.79, -5.88, 20.94], [-8.38, -7.07, 22.53], [-8.38, -10.08, 22.57], [-10.24, -8.51, 25.78], [-2.79, -6.14, 25.81], [-8.38, -7.34, 27.41], [-8.37, -10.03, 28.39], [-2.78, -7.34, 29.37], [-10.23, -10.0, 30.37], [-8.43, -5.7, 32.17], [-8.32, -8.83, 31.9], [-7.86, -7.35, 53.49], [-5.43, -8.56, 53.54], [-6.18, -7.08, 52.49], [-5.67, -10.2, 52.47], [-4.02, -6.73, 51.68], [-9.74, -8.66, 51.7], [-6.01, -8.56, 51.06], [-7.86, -6.74, 51.06], [-3.95, -8.4, 50.23], [-4.29, -5.14, 50.24], [-9.7, -7.71, 49.3], [-5.03, -6.8, 49.28], [-6.92, -8.58, 48.5], [-4.13, -9.46, 48.48], [-6.13, -6.88, 47.54], [-5.86, -10.21, 47.55], [-5.94, -4.95, 46.63], [-4.15, -6.83, 46.64], [-4.16, -10.4, 46.18], [-5.94, -8.52, 46.16], [-3.96, -8.47, 45.26], [-4.23, -5.14, 45.26], [-3.19, -6.77, 44.31], [-5.97, -5.87, 44.32], [-7.83, -7.67, 43.52], [-5.05, -8.57, 43.53], [-6.1, -6.93, 42.59], [-5.83, -10.26, 42.58], [-4.08, -6.72, 41.68], [-9.75, -8.61, 41.67], [-6.02, -8.62, 41.2], [-7.8, -6.74, 41.21], [-4.0, -8.42, 40.3], [-4.27, -5.09, 40.3], [-9.72, -7.66, 39.37], [-5.06, -6.78, 39.35], [-6.9, -8.58, 38.57], [-4.12, -9.5, 38.56], [-6.14, -6.92, 37.62], [-5.82, -10.19, 37.62], [-6.01, -4.94, 36.79], [-4.16, -6.76, 36.79], [-4.17, -10.47, 36.18], [-5.87, -8.51, 36.2], [-3.82, -8.42, 35.35], [-4.3, -5.27, 35.37], [-3.43, -6.76, 34.37], [-5.98, -5.67, 34.42], [-4.14, -3.77, 53.49], [-9.15, -4.98, 53.54], [-2.46, -3.49, 52.49], [-9.39, -6.61, 52.47], [-7.75, -3.15, 51.68], [-6.02, -5.08, 51.7], [-2.29, -4.97, 51.06], [-4.14, -3.16, 51.06], [-7.68, -4.81, 50.23], [-0.56, -1.55, 50.24], [-5.98, -4.12, 49.3], [-1.3, -3.21, 49.28], [-3.2, -4.99, 48.5], [-7.85, -5.88, 48.48], [-2.41, -3.3, 47.54], [-9.59, -6.63, 47.55], [-2.21, -1.36, 46.63], [-7.88, -3.25, 46.64], [-7.88, -6.82, 46.18], [-2.22, -4.93, 46.16], [-7.69, -4.89, 45.26], [-7.96, -1.55, 45.26], [-6.91, -3.19, 44.31], [-2.24, -2.29, 44.32], [-4.11, -4.08, 43.52], [-8.77, -4.98, 43.53], [-2.37, -3.34, 42.59], [-9.55, -6.68, 42.58], [-7.8, -3.14, 41.68], [-6.02, -5.03, 41.67], [-2.3, -5.04, 41.2], [-4.08, -3.15, 41.21], [-7.72, -4.84, 40.3], [-0.55, -1.5, 40.3], [-6.0, -4.08, 39.37], [-1.34, -3.2, 39.35], [-3.17, -4.99, 38.57], [-7.85, -5.91, 38.56], [-2.42, -3.34, 37.61], [-9.55, -6.6, 37.62], [-2.29, -1.36, 36.79], [-7.88, -3.18, 36.78], [-7.89, -6.88, 36.18], [-2.15, -4.94, 36.18], [-7.54, -4.84, 35.35], [-0.61, -1.69, 35.34], [-7.18, -3.17, 34.36], [-2.3, -2.09, 34.4], [-0.41, -0.18, 53.49], [-5.43, -1.39, 53.54], [-9.91, -10.66, 52.49], [-5.67, -3.03, 52.47], [-7.75, -10.32, 51.68], [-2.3, -1.49, 51.7], [-6.01, -1.39, 51.06], [-4.14, -10.32, 51.06], [-3.95, -1.23, 50.23], [-8.01, -8.72, 50.24], [-2.25, -0.54, 49.3], [-8.75, -10.38, 49.28], [-6.92, -1.41, 48.5], [-4.13, -2.29, 48.48], [-9.85, -10.46, 47.54], [-5.86, -3.04, 47.55], [-9.66, -8.53, 46.63], [-7.88, -10.42, 46.64], [-4.16, -3.23, 46.18], [-5.94, -1.35, 46.16], [-3.96, -1.3, 45.26], [-7.96, -8.72, 45.26], [-6.91, -10.36, 44.31], [-9.69, -9.46, 44.32], [-0.38, -0.5, 43.52], [-5.05, -1.4, 43.53], [-9.82, -10.51, 42.59], [-5.83, -3.09, 42.58], [-7.8, -10.31, 41.68], [-2.3, -1.44, 41.67], [-6.02, -1.45, 41.2], [-4.08, -10.32, 41.21], [-4.0, -1.25, 40.3], [-8.0, -8.67, 40.3], [-2.28, -0.5, 39.37], [-8.8, -10.36, 39.36], [-6.9, -1.41, 38.57], [-4.13, -2.32, 38.56], [-9.88, -10.51, 37.61], [-5.83, -3.02, 37.61], [-9.74, -8.52, 36.8], [-7.89, -10.35, 36.82], [-4.16, -3.29, 36.19], [-5.88, -1.35, 36.18], [-3.82, -1.25, 35.38], [-8.03, -8.86, 35.4], [-7.1, -10.32, 34.44], [-9.71, -9.29, 34.45]], "largest_force_eV_per_A": 0.076}, "run_times": ["structure search with the learned potential PET-MAD and D3 (240 atoms): 430 s on 16 vCPUs (Intel Xeon).", "r²SCAN+rVV10 potentials and edges of a bulk crystal in our DFT code, 2 runs (8 to 24 atoms): 6 to 12 s each on 16 vCPUs (AMD EPYC, Intel Xeon).", "HSE06 band edges of a bulk crystal in our DFT code (8 atoms): 15 s on 16 vCPUs (AMD EPYC).", "HSE06 band edges of a bulk crystal in our DFT code (24 atoms): 25 s on 60 vCPUs (AMD EPYC).", "r²SCAN+rVV10 relaxation of a slab in our DFT code, 3 runs (96 to 240 atoms): 121 to 611 s each on 16 vCPUs (Intel Xeon).", "r²SCAN+rVV10 single point of a slab in our DFT code, 3 runs (96 to 240 atoms): 127 to 775 s each on 16 vCPUs (Intel Xeon)."]}